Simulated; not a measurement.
{"property": "cleavage with guests", "host": "Ga2O3", "host_structure": "β-gallia-type", "plane": "(1 0 0)", "guest": "H between sites", "coverage": "2.82 per nm², which is 1 in 2 of the plane's own cells", "series": ["The cleavage of β-gallia-type Ga2O3 on (1 0 0), with guests between sites, 1 in 2 cells", "The cleavage of β-gallia-type Ga2O3 on (1 0 0), with H between sites"], "definition": "The guests lie in an ordered sheet at the cut. The work of separation is the energy to part the crystal at a cut, per unit area, and so is the sum of the two new faces' energies. The rigid one moves the two sides apart with no atom relaxed, and the traction is its slope with the opening. The relaxed work's change for each guest is the guest's energy on the new face less that in the crystal, which is the segregation energy in Rice and Wang's theory of embrittlement. A negative one weakens the crystal. The number of guests is fixed, as in a fast fracture, and every cell is neutral. The relaxed work takes them from their lowest form in the crystal to their lowest on a face, and the rigid one parts the crystal as it has relaxed around them. The rigid values are those of one cut. The cut one layer further along, or one that leaves the guests on the other half, can be weaker. Other defects of the same atoms in the crystal, such as a guest on a host atom's site, with that atom pushed out, weren't searched, and may be lower. The z axis is the plane's normal, so a slab's upper face is (1 0 0).", "method": "r²SCAN in VASP 6.6.1 (a patched build), on 40 sites that are 11.9 Å thick, in a cell of 6.09 × 6.57 Å at 62°, with about 12.5 Å of vacuum once they're apart. The learned potential PET-MAD ranked the plane's cuts, of which r²SCAN's lowest was taken, and searched the clean faces for a reconstruction in this cell. It then relaxed the guest from a grid over the faces and from just under them, and from the crystal's empty spheres and bonds near the cut, in 236 relaxations. r²SCAN relaxed the lowest forms, and every value and structure here is DFT's. In the crystal the plane's lattice and the cell's lean were held, and its height relaxed on the coarser mesh, so the traction at no opening isn't quite zero. Moments were tried with the guest in the crystal and on a face. Proposed forms in which a layer peels off were left out, since in a metastable crystal they begin another phase. So were clean faces on which the search's heat or hard shakes had put an atom on another element's site, or sunk one metal below another, which takes diffusion. The slab's middle, with 12 of its atoms, was held as in the crystal. The rest was relaxed on 8 k-points, and the energy is on 16 k-points, with Gaussian smearing of 0.07 eV and, where its faces differ, a dipole correction. A relaxation had that only if the slab has a gap and its two vacuum levels differ by over 1 eV. The closed cell has the same points in the plane, and its cut was opened by lengthening its third vector, with fewer points along that as it opens. All values are from plane waves to 600 eV and the PAW datasets Ga_h, O_GW_new and H_GW. Stresses were corrected for the basis's Pulay stress. Moments, parallel on each face, were tried on the atoms that lose bonds, in the rigid cut and in any low slab with a gap under 0.6 eV. A magnetic state is given if it's over 4 meV lower, so where moments are just setting in, a traction can be too high by a few per cent of the peak. PBEsol and r²SCAN+rVV10 repeated the key energies, and the traction at r²SCAN's peak, as single points on its structures, strained to their own lattices, but for r²SCAN+rVV10, which is on r²SCAN's. HSE06 repeated the relaxed work on the unstrained structures and 8 k-points, with r²SCAN's change to the finer mesh added. The other functionals had the starting moments of r²SCAN's magnetic states, and tried no others. But where the guest's odd electron had no moment, HSE06 was also run with the cell's moment held at 1 μB, and the lower state is given. Holding it raised the closed cell by 0.42 eV and raised the slab by 0.18 eV. Bader's charges are from critic2. Neighbours are listed out to 2.25 Å, or to 1.22 times the nearest one's distance if that is more, and gaps are those on the k-mesh. There is no spin–orbit coupling, zero-point motion or temperature.", "known_errors": "Values of this sort haven't been checked against measurements. In a few tests, a finer k-mesh, a thicker slab or single points in a second code, our DFT code, moved a guest's change in the relaxed work by about 0.01 eV, or under 1% of its cell's work. A harder search of 9 random cases moved none by over 0.01 eV. Those forms are included, but a face, or a guest on a site, may have a lower one too. The changes in the rigid work and the traction depend far more on the guest's form, and on how it lies to the cut: with N in AlN, two equally low forms give the first as 0.0 and −1.0 eV. ", "doubts": ["Some of these results are doubtful; see the notes after them."], "change_in_the_relaxed_work_eV_per_guest": {"r2SCAN": -0.59, "PBEsol": -0.38, "r2SCAN+rVV10": -0.63, "HSE06": -0.64}, "agreement_on_that_change": "The methods agree on the sign. They span 0.26 eV, or 46% of their mean size.", "change_in_the_relaxed_work_percent": {"r2SCAN": -19.3, "PBEsol": -14.0, "r2SCAN+rVV10": -16.0, "HSE06": -26.3}, "change_in_the_rigid_work_eV_per_guest": {"r2SCAN": -0.46, "PBEsol": -0.4, "r2SCAN+rVV10": -0.47}, "change_in_the_peak_traction_percent": {"r2SCAN": -13.0, "PBEsol": -12.0, "r2SCAN+rVV10": -11.1}, "agreement_on_the_traction's_change": "The methods agree on the sign. They span 1.9 percentage points, or 16% of their mean size.", "relaxed_work_of_separation_J_per_m2": {"with_guests": {"r2SCAN": 1.106, "PBEsol": 1.052, "r2SCAN+rVV10": 1.499, "HSE06": 0.811}, "clean": {"r2SCAN": 1.371, "PBEsol": 1.223, "r2SCAN+rVV10": 1.784, "HSE06": 1.1}}, "peak_traction_GPa": {"with_guests": {"r2SCAN": 14.1, "PBEsol": 13.6, "r2SCAN+rVV10": 15.7}, "clean": {"r2SCAN": 16.2, "PBEsol": 15.4, "r2SCAN+rVV10": 17.6}}, "cut": {"bonds_broken_in_the_cell": "4 Ga–O of 2.02 Å", "outermost_atoms": "2 O on both faces", "gap_between_its_atomic_planes_ang": 1.83}, "perfect_crystal_r2SCAN": {"space_group": "C2/m (12)", "conventional_cell_to_which_the_indices_refer": {"a_ang": 12.273, "b_ang": 3.045, "c_ang": 5.818, "beta": 103.79}, "gap_eV": 2.96, "atoms": [{"element": "O", "neighbours_ang": "1 Ga at 1.871, 1 Ga at 2.016, 2 Ga at 2.078", "bader_charge_e": -1.31}, {"element": "O", "neighbours_ang": "1 Ga at 1.837, 2 Ga at 1.947", "bader_charge_e": -1.3}, {"element": "Ga", "neighbours_ang": "3 O at 1.945, 1 O at 2.016, 2 O at 2.078", "bader_charge_e": 2.0}, {"element": "Ga", "neighbours_ang": "3 O at 1.840, 1 O at 1.871", "bader_charge_e": 1.91}, {"element": "O", "neighbours_ang": "2 Ga at 1.841, 1 Ga at 1.941", "bader_charge_e": -1.3}]}, "guest_in_the_crystal_r2SCAN": {"distance_from_the_cut's_middle_ang": 3.04, "neighbours_ang": "1 O at 1.062, 1 O at 1.410", "bader_charge_e": 0.63, "expansion_along_the_normal_ang": 0.23, "gap_eV": 0.0, "starts_on_the_coarser_mesh": [{"start": "one of the search's", "energy_eV": 0.02, "distance_from_the_cut's_middle_ang": 0.12, "neighbours_ang": "1 O at 0.977"}, {"start": "one of the search's", "ended": "as the one given"}, {"start": "one of the search's", "energy_eV": 0.02, "distance_from_the_cut's_middle_ang": 3.05, "neighbours_ang": "2 O at 1.206"}, {"start": "the largest empty sphere, with a moment", "energy_eV": 0.02, "distance_from_the_cut's_middle_ang": 0.13, "neighbours_ang": "1 O at 0.976"}, {"start": "a shake of the best", "energy_eV": 0.01, "distance_from_the_cut's_middle_ang": 3.05, "neighbours_ang": "2 O at 1.206"}], "structure": {"cell_ang": [[6.09, 0.0, 0.0], [3.045, 5.818, 0.0], [0.0, 2.893, 12.146]], "atoms_ang": ["O -1.491 1.600 0.923", "O -1.491 4.229 1.030", "Ga 0.031 3.012 1.124", "Ga -1.491 0.017 1.941", "O 0.031 0.047 2.992", "O 0.041 2.868 3.060", "Ga 1.554 2.894 4.123", "Ga 0.036 -0.107 4.933", "O 1.554 -1.320 5.021", "O 1.554 1.312 5.139", "O 0.024 0.130 6.979", "O 0.032 2.723 7.153", "Ga 1.554 1.501 7.163", "Ga 0.055 -1.462 7.976", "O 1.554 -1.443 9.063", "O 1.554 1.417 9.147", "Ga 3.020 1.458 10.268", "Ga 1.554 -1.514 11.044", "O 3.074 -2.730 11.063", "O 3.076 -0.138 11.227", "O 1.554 1.596 0.930", "O 1.554 4.226 1.032", "Ga 3.077 3.012 1.124", "Ga 1.554 0.014 1.949", "O 3.077 0.047 2.992", "O 3.067 2.868 3.060", "Ga 4.599 2.910 4.079", "Ga 3.072 -0.107 4.933", "O 4.599 -1.309 5.020", "O 4.599 1.323 5.097", "O 3.084 0.130 6.979", "O 3.076 2.723 7.153", "Ga 4.599 1.557 7.035", "Ga 3.053 -1.462 7.976", "O 4.599 -1.249 9.053", "O 4.599 1.221 9.177", "Ga 6.178 1.458 10.268", "Ga 4.599 -1.541 11.099", "O 6.124 -2.730 11.063", "O 6.122 -0.138 11.227", "H 1.554 5.978 9.111"]}}, "guest_on_a_face_r2SCAN": {"face": "upper", "height_over_the_host's_outermost_atom_ang": 0.93, "neighbours_ang": "1 O at 0.972", "bader_charge_e": 0.62, "slab_gap_eV": 0.0, "work_function_eV": {"upper_face": 2.55, "lower_face": 4.11}, "starts_on_the_coarser_mesh": [{"start": "one of the search's", "ended": "as the one given"}, {"start": "one of the search's", "energy_eV": 0.32, "face": "upper", "height_over_the_host's_outermost_atom_ang": -2.05, "neighbours_ang": "1 O at 1.043, 1 O at 1.471"}, {"start": "a shake of the best", "energy_eV": 0.0}], "structure": {"cell_ang": [[6.09, 0.0, 0.0], [3.045, 5.818, 0.0], [0.0, 0.0, 22.6]], "atoms_ang": ["O -1.523 1.626 6.258", "O -1.522 4.146 6.283", "Ga 0.000 2.881 6.507", "Ga -1.522 -0.017 7.158", "O 0.000 0.002 8.237", "O 0.000 2.859 8.410", "Ga 1.523 2.899 9.410", "Ga 0.000 -0.097 10.206", "O 1.522 -1.308 10.277", "O 1.522 1.307 10.381", "O 0.000 0.123 12.210", "O 0.000 2.738 12.314", "Ga 1.522 1.527 12.385", "Ga 0.000 -1.472 13.156", "O 1.520 -1.437 14.219", "O 1.545 1.392 14.362", "Ga 3.045 1.388 15.482", "Ga 1.584 -1.584 16.108", "O 3.045 -2.831 16.392", "O 3.045 -0.269 16.394", "O 1.523 1.626 6.258", "O 1.522 4.146 6.283", "Ga 3.045 2.882 6.507", "Ga 1.522 -0.017 7.158", "O 3.045 0.002 8.237", "O 3.045 2.859 8.409", "Ga 4.567 2.899 9.410", "Ga 3.045 -0.097 10.206", "O 4.567 -1.308 10.277", "O 4.567 1.307 10.381", "O 3.045 0.123 12.210", "O 3.045 2.738 12.314", "Ga 4.567 1.527 12.385", "Ga 3.045 -1.458 13.155", "O 4.570 -1.437 14.219", "O 4.545 1.392 14.362", "Ga 6.090 1.483 15.327", "Ga 4.506 -1.584 16.108", "O 6.090 -2.715 16.338", "O 6.090 -0.100 16.482", "H 0.000 0.176 17.414"]}}, "clean_slab_r2SCAN": {"slab_gap_eV": 2.85, "ionisation_energy_of_the_highest_filled_level_which_may_be_a_surface_state_eV": 7.3, "largest_move_from_the_crystal's_sites_ang": 0.14}, "rigid_opening_with_guests_r2SCAN": {"columns": ["opening_ang", "energy_J_per_m2", "traction_GPa", "gap_eV"], "rows": ["0 | 0.0 | 0.02 | 0.0", "0.25 | 0.218 | 13.6 | 0.0", "0.34 | 0.342 | 14.1 | 0.0", "0.45 | 0.496 | 13.8 | 0.0", "0.65 | 0.751 | 12.4 | 0.0", "0.9 | 1.0 | 8.68 | 0.0", "1.4 | 1.306 | 4.16 | 0.0", "2.2 | 1.509 | 1.97 | 0.0", "apart | 1.601 | – | 0.0"]}, "notes_on_the_results": {"doubts": ["In the crystal the guest lies 3.0 Å from this cut, so it changes the rigid work and the traction only indirectly."]}, "run_times": ["r²SCAN relaxation of the crystal, in VASP (10 atoms): 668 s on 32 vCPUs (AMD EPYC).", "a search of cuts and their faces on the learned potential PET-MAD (20 atoms): 112 s on 16 vCPUs (AMD EPYC).", "r²SCAN relaxation of a slab, in VASP (20 atoms): 669 s on 16 vCPUs (AMD EPYC).", "r²SCAN relaxation of a slab, from a shake, in VASP (20 atoms): 903 s on 16 vCPUs (AMD EPYC).", "a search of faces in a wider cell on the learned potential PET-MAD (40 atoms): 342 s on 16 vCPUs (AMD EPYC).", "r²SCAN relaxation of a slab, in VASP, 3 runs (40 to 41 atoms): 357 to 1,091 s each on 32 vCPUs (AMD EPYC, Intel Xeon).", "r²SCAN relaxation of a slab, from a shake, in VASP, 2 runs (40 to 41 atoms): 1,449 to 2,724 s each on 32 vCPUs (AMD EPYC).", "a search of a guest's sites on the learned potential PET-MAD (40 atoms): 295 s on 16 vCPUs (AMD EPYC).", "r²SCAN single point of the closed cell, in VASP, 5 runs (40 to 41 atoms): 392 to 1,120 s each on 32 vCPUs (AMD EPYC).", "r²SCAN single point of a slab, in VASP, 6 runs (40 to 41 atoms): 274 to 1,482 s each on 32 vCPUs (AMD EPYC, Intel Xeon).", "r²SCAN single point of a partly opened cut, in VASP, 14 runs (40 to 41 atoms): 507 to 2,611 s each on 32 vCPUs (AMD EPYC, Intel Xeon).", "PBEsol relaxation of the crystal, in VASP (10 atoms): 133 s on 32 vCPUs (AMD EPYC).", "PBEsol single point of the closed cell, in VASP, 2 runs (40 to 41 atoms): 178 to 193 s each on 32 vCPUs (AMD EPYC).", "PBEsol single point of a slab, in VASP, 4 runs (40 to 41 atoms): 252 to 269 s each on 32 vCPUs (AMD EPYC).", "PBEsol single point of a partly opened cut, in VASP, 2 runs (40 to 41 atoms): 162 to 265 s each on 32 vCPUs (AMD EPYC, Intel Xeon).", "r²SCAN+rVV10 single point of the closed cell, in VASP, 2 runs (40 to 41 atoms): 566 to 608 s each on 32 vCPUs (AMD EPYC, Intel Xeon).", "r²SCAN+rVV10 single point of a slab, in VASP, 4 runs (40 to 41 atoms): 623 to 1,171 s each on 32 vCPUs (AMD EPYC, Intel Xeon).", "r²SCAN+rVV10 single point of a partly opened cut, in VASP, 2 runs (40 to 41 atoms): 1,240 to 3,116 s each on 32 vCPUs (Intel Xeon).", "HSE06 single point of the closed cell, in VASP, 3 runs (40 to 41 atoms): 1,859 to 3,017 s each on 32 vCPUs (AMD EPYC, Intel Xeon).", "HSE06 single point of a slab, in VASP, 3 runs (40 to 41 atoms): 2,859 to 7,225 s each on 32 vCPUs (AMD EPYC, Intel Xeon).", "a search of a guest's sites under the faces on the learned potential PET-MAD (40 atoms): 37 s on 16 vCPUs (AMD EPYC).", "r²SCAN trial of moments, in VASP, 8 runs (41 atoms): 484 to 922 s each on 32 vCPUs (AMD EPYC, Intel Xeon).", "a search of a guest's sites in the crystal on the learned potential PET-MAD (40 atoms): 147 s on 16 vCPUs (AMD EPYC).", "r²SCAN relaxation of the crystal with its guest, in VASP, 4 runs (41 atoms): 674 to 4,882 s each on 32 vCPUs (AMD EPYC, Intel Xeon).", "r²SCAN relaxation of the crystal with its guest, from a shake, in VASP (41 atoms): 2,389 s on 32 vCPUs (AMD EPYC)."]}